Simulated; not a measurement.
{"formula": "RhPtAl", "space_group": "Pnma", "property": "plasma frequency and Fermi velocity", "method": {"name": "r²SCAN", "program": "The DFT code and BoltzTraP2 26.3.1", "known_error": "In our tests on 28 metals, its plasma frequencies missed the measured ones by 13% in the median and were mostly too high, most of all in the magnets Fe and FeSn, at 1.7 and 2.6 times the measured."}, "notes": ["BoltzTraP2 interpolated the bands from 3825 irreducible k-points. The sums over the Fermi surface are at 300 K, without spin–orbit coupling. The plasma frequency is Drude's, unscreened. All electrons are taken to have one mean free path λ, which isn't calculated. Correlations that make electrons heavier are left out.", "These are the figures of the magnetic order that is given, and can change much with that order."], "caution": "The crystal's structure or ground state is in some doubt; see the notes after the results.", "values": {"plasma_frequency_eV": 3.14, "rms_fermi_velocity_1e5_m_per_s": 3.25, "resistivity_times_mean_free_path_1e-16_ohm_m2": 18.7, "lowest_plasma_frequency_eV": 2.64, "highest_plasma_frequency_eV": 3.62, "resistivity_times_mean_free_path_along_best_axis_1e-16_ohm_m2": 16.2, "resistivity_times_mean_free_path_along_worst_axis_1e-16_ohm_m2": 23.3, "spin_polarisation_of_current_percent": 22}, "structure": {"cell": {"a": 5.332, "b": 4.051, "c": 7.79}, "sites": [["Rh", "4c", 0.0407, 0.25, 0.2185], ["Pt", "4c", 0.1691, 0.25, 0.5675], ["Al", "4c", 0.1837, 0.25, 0.8974]], "relaxed_in": "r²SCAN", "starting_structure": "a guess, made by putting other elements into another crystal's structure, and relaxing or resizing it with learned potentials"}, "ground_state": {"method": "r²SCAN", "program": "dft", "energy_above_hull_meV_per_atom": 9, "magnetic_order": "ferromagnetic"}, "notes_on_the_results": {"notes": ["The plasma frequency is 3.62 eV along c, 3.08 along a and 2.64 along b, with a root mean square of 3.14.", "The resistivity times λ is 16.2 × 10⁻¹⁶ Ω m² along c, 17.9 along a and 23.3 along b, with a harmonic mean of 18.7.", "The mean plasma frequency is 2.46 eV for the majority spin and 1.96 eV for the minority spin, which add in squares. In these sums the two spins have 0.25 and 0.25 states per eV and atom, with root-mean-square velocities of 3.58 and 2.88 × 10⁵ m/s. With one relaxation time, the current's spin polarisation is 22%, in favour of the majority spin.", "The remaining notes are on the crystal's structure and ground state.", "DFT often gives a metal weak moments that the real one lacks, so this one's may not be real.", "Spin–orbit coupling takes the ground state's largest spin moment from 0.22 to 0.15 μB."]}, "run_times": {"this_property": ["r²SCAN single point with band energies, 19 runs (12 atoms, 540 k-points, spin-polarised): from 22 s (bands at 90 k-points) to 43 s (bands at 478 k-points) on 16 vCPUs (AMD EPYC), summing to 10 min.", "BoltzTraP2, band interpolation and Boltzmann transport, 4 runs (12 atoms, 16 bands): from 7 s (90 irreducible k-points) to 16 s (1,404 irreducible k-points) on 4 vCPUs (Intel Xeon), summing to 39 s.", "BoltzTraP2, band interpolation and Boltzmann transport (12 atoms, 16 bands, 3,825 irreducible k-points): 62 s on 32 vCPUs (AMD EPYC).", "Together these used 3.4 vCPU-hours."]}}